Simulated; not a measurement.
{"formula": "BaSr17", "space_group": "C2/m", "property": "magnetic ground state among collinear orders", "method": {"name": "r²SCAN", "program": "dft", "known_error": "On metals with no moment on V to Ni or in an f shell in our tests, it told rightly whether a magnet has a net moment or is an antiferromagnet in 4 of 7, gave moments to 7 of 18 that have no magnetic order, and made weak magnets' moments several times too large. Its competing phases and elements may have used any of our builds. Put on one zero, their energies agreed within 0.13 meV per atom in nine of ten, but about one magnetic run in fifty ended in another state."}, "notes": ["The moments are spins alone, and a site's is that within a sphere whose radius is about 0.4 of its atom's shortest bond.", "A label such as Sr2 counts that element's sites, in the structure's order."], "caution": "Some of these results are doubtful; see the notes after them.", "structure": {"cell": {"a": 7.463, "b": 12.929, "c": 21.725, "beta": 96.57}, "sites": [["Ba", "2a", 0, 0, 0], ["Sr", "2d", 0, 0.5, 0.5], ["Sr", "4g", 0, 0.3333, 0], ["Sr", "4h", 0, 0.1665, 0.5], ["Sr", "4i", 0.1109, 0, 0.3333], ["Sr", "4i", 0.2807, 0, 0.8328], ["Sr", "8j", 0.1111, 0.3333, 0.334], ["Sr", "8j", 0.2231, 0.1679, 0.1672]], "relaxed_in": "r²SCAN", "starting_structure": "a guess, made by putting other elements into another crystal's structure, and relaxing or resizing it with learned potentials"}, "values": {"magnetic_order": "antiferromagnetic", "kind_of_order_is_decided_in_this_method": true, "net_moment_μB_per_formula_unit": 0.0}, "ground_state": {"method": "r²SCAN", "program": "dft", "energy_above_hull_meV_per_atom": 0}, "notes_on_the_results": {"notes": ["By their coarse meshes of k-points, the list's energies can be several meV off.", "Spins are parallel out to 21.55 Å, and opposed in all of the Ba–Ba pairs at 21.73 Å and in all of the Sr2–Sr2 pairs at 21.73 Å. The spins form alternating (001) layers, 21.6 Å apart. DFT often gives a metal weak moments that the real one lacks, so this one's may not be real.", "This is the lowest state found from 12 collinear starts. The list's distances and energies, per magnetic atom, are from rougher runs with fewer k-points, on the structure relaxed from parallel spins. With the two compared states relaxed and with the full k-points, this state lies 34 meV per magnetic atom below parallel spins. The atoms that count as magnetic here are all of the Ba and 12% of the Sr."]}}